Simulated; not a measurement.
{"material": "Fm-3m GeTe(100) on I4/mmm SnF₄(001)", "family": "junctions of semiconductors and insulators", "design": {"substrate": "SnF4", "film": "GeTe Fm-3m", "fit": 1}, "method": "One abrupt interface between two stoichiometric slabs in vacuum, at 0 K, with the film strained to the substrate. Indices are on the axes of each space group's standard setting. Each crystal was relaxed beforehand in r²SCAN+rVV10 in VASP. The learned potential PET-MAD ranked its faces and endings, and with D3 chose the arrangement, and but for magnetic metals and some other magnets set the film's thinning and inner displacements and each slab's far face, which DFT holds as they are. r²SCAN+rVV10 in our DFT code (PAW, 480 eV, dipole correction) relaxed up to 6 Å on each side of the interface, and the same atoms of each slab alone, for up to three pairs of endings. The values are those of the pair with the highest work of separation less the cost of its two cuts, which is the potential's less what the bare slabs gain in DFT. Band edges are those of the unstrained bulk crystals in HSE06, plus any spin–orbit shift from r²SCAN in VASP, lined up by the atoms' potentials in each slab's middle, and followed to the interface along any field there.", "check_against_measurements": {"summary": "The valence offsets were compared with published measurements on 103 pairs, whatever face was measured, and the conduction offsets on 40, many of them derived from measured gaps. They were 0.91 and 0.93 eV off (root mean square). Half of the valence offsets were within 0.38 eV, but 19 missed by over 1 eV, and the worst by 3.9 eV. Sorted afterwards, those with a face that is said to be made neutral by a partly filled plane, or with a warning of a field, did no better than predicting no change, and those with a gap of over 6 eV were about 1.2 eV off. The work and the dipole are unchecked. About a fifth of the library was added after this comparison: most of its magnets, ordered alloys and semimetals, every crystal of over 24 atoms, and those with Pr, Nd or a noble gas.", "properties": {"valence offset": {"bar": "missed, with a mean error in a change of 0.92 eV, against a bar of 0.35 and 1.76 for predicting no change", "least_change_taken_as_resolved": "0.95 eV"}, "conduction offset": {"bar": "missed, with a mean error in a change of 0.70 eV, against a bar of 0.35 and 1.42 for predicting no change", "least_change_taken_as_resolved": "0.95 eV"}}}, "known_limit": "Our DFT code often warns that a k-mesh, which is shifted off Γ, lacks the crystal's symmetry. For 107 bulk crystals with that warning, the HSE06 gaps were within 0.1 eV of VASP's. Its effect on the slabs is untested.", "warnings": ["Spin–orbit coupling may close or invert GeTe's gap, which these edges don't allow for, so they may be out by a few tenths of an eV.", "Nothing tests how far the two crystals would react in time, or whether this interface could be grown. Other faces, endings or oxygen contents can give very different values."], "caution": "Some of these results are doubtful; see the notes after them.", "substrate": {"formula": "SnF4", "space_group": "I4/mmm", "lattice_lengths_A": [4.065, 4.065, 7.606], "face": "(001)", "cells_in_the_ending": 1, "outer_planes_before_relaxing": "F, SnF₂ at 1.9 Å", "on_the_relaxed_bare_face": "each element's outermost atom lies at a depth of 0.0 Å for F and 1.9 Å for Sn", "hse06_gap_eV": 5.54, "r2scan_rvv10_gap_without_spin_orbit_coupling_eV": 4.07, "spin_orbit_coupling_included": true, "bare_ionisation_energy_eV": 12.5, "bare_electron_affinity_eV": 6.96}, "film": {"formula": "GeTe", "space_group": "Fm-3m", "lattice_lengths_A": [5.945, 5.945, 5.945], "face": "(100)", "cells_in_the_ending": 1, "outer_planes_before_relaxing": "GeTe, GeTe at 3.0 Å", "on_the_relaxed_bare_face": "each element's outermost atom lies at a depth of 0.0 Å for Te and 0.3 Å for Ge", "note": "The lattice lengths are the unstrained crystal's, and the bare levels the strained film's.", "hse06_gap_eV": 0.28, "r2scan_rvv10_gap_without_spin_orbit_coupling_eV": 0.12, "spin_orbit_coupling_included": true, "bare_ionisation_energy_eV": 4.2, "bare_electron_affinity_eV": 3.92}, "fit": "1 cell of GeTe(100) on 1 of SnF₄(001), with [01-1] along [100], in 16.5 Å² and 41 atoms; the film is strained by −3.3% and −3.3% in the plane and +0.0% along its normal", "values": {"valence_offset_eV": 5.38, "conduction_offset_eV": 0.12, "work_of_separation_J_per_m2": 0.48, "shortest_distance_across_A": 2.51, "interface_dipole_eV": -2.92, "alignment": "between types I and II, as the two conduction edges are nearly level"}, "standard_errors": {"valence_offset_eV": 0.2, "conduction_offset_eV": 0.2, "interface_dipole_eV": 0.2}, "definitions": {"valence_offset_eV": "The film's valence edge less the substrate's.", "conduction_offset_eV": "The film's conduction edge less the substrate's.", "work_of_separation_J_per_m2": "The energy to part the interface into two relaxed slabs, with the film still strained.", "shortest_distance_across_A": "The shortest distance between an atom of the substrate and one of the film.", "interface_dipole_eV": "How far joining raises the film's levels against the substrate's, from where a common vacuum level puts them.", "standard_errors": "Rough allowances for tied endings, a field in a slab, charge in r²SCAN's bands or a semimetal's gap on the k-mesh. They aren't statistical, and leave out the method's own error."}, "search": ["the learned potential PET-MAD, with D3's dispersion, relaxed 32 placings, and has a work of separation of 0.61 J/m² for this one", "SnF₄ ends, before relaxing and in one cell of its face, in F, SnF₂ at 1.9 Å", "GeTe ends, before relaxing and in one cell of its face, in GeTe, GeTe at 3.0 Å"], "other_endings": [], "bonding": "shortest distance across 2.51 Å (Ge–F, the film's atom first); contacts within 1.17 times their covalent radii and 0.7 Å of both atoms' shortest: none", "structure": {"cell_A": [[4.065, 0.0, 0.0], [0.0, 4.065, 0.0], [0.0, 0.0, 56.0]], "symbols": "F Sn F F F F Sn F F F F Sn F F F F Sn F F F F Sn F F F Ge Te Ge Te Ge Te Ge Te Ge Te Ge Te Ge Te Ge Te", "substrate_atoms": 25, "positions_from_the_learned_potential_A": [[4.05, 0.0, 6.85], [4.06, 4.06, 8.72], [4.06, 2.03, 8.71], [2.03, 4.06, 8.71], [4.06, 0.0, 10.61], [2.03, 2.03, 10.75], [2.03, 2.03, 12.64], [2.03, 0.0, 12.64], [0.0, 2.03, 12.64], [2.03, 2.03, 14.54], [0.0, 0.0, 14.54], [0.0, 0.0, 16.44], [0.0, 2.03, 16.44], [2.03, 0.0, 16.44], [4.06, 4.06, 18.34], [2.03, 2.03, 18.34], [2.03, 2.03, 20.24], [2.03, 0.0, 20.24], [0.0, 2.03, 20.24], [2.04, 2.06, 22.17], [4.05, 4.01, 22.24], [4.06, 4.03, 24.12], [0.0, 1.99, 24.28], [2.02, 4.03, 24.27], [4.06, 0.02, 26.03], [1.98, 2.16, 48.92], [4.03, 4.0, 49.15], [4.01, 0.05, 46.28], [2.0, 1.99, 46.14], [1.99, 2.04, 43.16], [4.02, 0.01, 43.16], [4.02, 0.01, 40.19], [1.99, 2.04, 40.19], [1.99, 2.04, 37.22], [4.02, 0.01, 37.22], [4.02, 0.01, 34.24], [1.99, 2.04, 34.24], [1.99, 2.04, 31.07], [4.03, 4.04, 31.27], [4.06, 0.08, 28.47], [2.0, 1.97, 28.21]], "relaxed_positions_A": [[4.05, 0.0, 6.85], [4.06, 4.06, 8.72], [4.06, 2.03, 8.71], [2.03, 4.06, 8.71], [4.06, 0.0, 10.61], [2.03, 2.03, 10.75], [2.03, 2.03, 12.64], [2.03, 0.0, 12.64], [0.0, 2.03, 12.64], [2.03, 2.03, 14.54], [0.0, 0.0, 14.54], [0.0, 0.0, 16.44], [0.0, 2.03, 16.44], [2.03, 0.0, 16.44], [4.06, 4.06, 18.34], [2.03, 2.03, 18.34], [2.03, 2.03, 20.24], [2.03, 0.0, 20.24], [0.0, 2.03, 20.24], [2.03, 2.03, 22.15], [4.06, 4.06, 22.12], [4.06, 4.06, 24.02], [-0.0, 2.03, 24.15], [2.02, 4.06, 24.15], [4.06, -0.0, 25.95], [1.99, 2.14, 48.88], [4.05, 3.99, 49.12], [4.03, 0.03, 46.25], [2.02, 1.98, 46.11], [2.01, 2.02, 43.12], [4.04, -0.01, 43.12], [4.04, -0.01, 40.15], [2.01, 2.02, 40.15], [2.01, 2.02, 37.18], [4.04, -0.01, 37.18], [4.04, -0.01, 34.21], [2.01, 2.02, 34.21], [2.02, 2.03, 30.95], [4.04, 4.05, 31.26], [4.06, 0.01, 28.46], [2.02, 2.02, 28.12]], "largest_force_eV_per_A": 0.014}, "notes_on_the_results": {"warnings": ["In r²SCAN's narrower gaps the two crystals' bands overlap, so charge that passes between them may make the offsets too small."]}, "run_times": ["structure search with the learned potential PET-MAD and D3 (41 atoms): 146 s on 16 vCPUs (AMD EPYC).", "r²SCAN+rVV10 potentials and edges of a bulk crystal in our DFT code, 2 runs (2 to 5 atoms): 3 to 5 s each on 16 vCPUs (AMD EPYC).", "HSE06 band edges of a bulk crystal in our DFT code, 2 runs (2 to 5 atoms): 5 to 6 s each on 16 vCPUs (AMD EPYC).", "r²SCAN+rVV10 relaxation of a slab in our DFT code, 3 runs (16 to 41 atoms): 25 to 282 s each on 16 vCPUs (AMD EPYC, Intel Xeon).", "r²SCAN+rVV10 single point of a slab in our DFT code, 3 runs (16 to 41 atoms): 13 to 63 s each on 16 vCPUs (Intel Xeon)."]}